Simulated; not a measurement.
{"material": "P-4m2 Ga₂AsP(100) [zincblende (110)] on Pnma P₂O₅(100)", "family": "junctions of semiconductors and insulators", "design": {"substrate": "P2O5", "film": "Ga2AsP", "fit": 1}, "method": "One abrupt interface between two stoichiometric slabs in vacuum, at 0 K, with the film strained to the substrate. Indices are on the axes of each space group's standard setting. Each crystal was relaxed beforehand in r²SCAN+rVV10 in VASP. The learned potential PET-MAD ranked its faces and endings, and with D3 chose the arrangement, and but for magnetic metals and some other magnets set the film's thinning and inner displacements and each slab's far face, which DFT holds as they are. r²SCAN+rVV10 in our DFT code (PAW, 480 eV, dipole correction) relaxed up to 6 Å on each side of the interface, and the same atoms of each slab alone, for up to three pairs of endings. The values are those of the pair with the highest work of separation less the cost of its two cuts, which is the potential's less what the bare slabs gain in DFT. Band edges are those of the unstrained bulk crystals in HSE06, plus any spin–orbit shift from r²SCAN in VASP, lined up by the atoms' potentials in each slab's middle, and followed to the interface along any field there.", "check_against_measurements": {"summary": "The valence offsets were compared with published measurements on 103 pairs, whatever face was measured, and the conduction offsets on 40, many of them derived from measured gaps. They were 0.91 and 0.93 eV off (root mean square). Half of the valence offsets were within 0.38 eV, but 19 missed by over 1 eV, and the worst by 3.9 eV. Sorted afterwards, those with a face that is said to be made neutral by a partly filled plane, or with a warning of a field, did no better than predicting no change, and those with a gap of over 6 eV were about 1.2 eV off. The work and the dipole are unchecked. About a fifth of the library was added after this comparison: most of its magnets, ordered alloys and semimetals, every crystal of over 24 atoms, and those with Pr, Nd or a noble gas.", "properties": {"valence offset": {"bar": "missed, with a mean error in a change of 0.92 eV, against a bar of 0.35 and 1.76 for predicting no change", "least_change_taken_as_resolved": "0.95 eV"}, "conduction offset": {"bar": "missed, with a mean error in a change of 0.70 eV, against a bar of 0.35 and 1.42 for predicting no change", "least_change_taken_as_resolved": "0.95 eV"}}}, "warnings": ["Under this face, Ga₂AsP's ordered cell has planes with unlike shares of As and P, where a random alloy's are alike. So its bare levels and the values belong to this ordering and ending, and needn't be the alloy's.", "Only those faces of P₂O₅ that have small cells were tried, so it may have one of lower energy.", "Ga₂AsP is a small ordered cell, which stands for a crystal whose mixed atoms are usually disordered. Its gap and band edges may differ from a random one's by a few tenths of an eV.", "Nothing tests how far the two crystals would react in time, or whether this interface could be grown. Other faces, endings or oxygen contents can give very different values."], "substrate": {"formula": "P2O5", "space_group": "Pnma", "lattice_lengths_A": [9.046, 4.888, 7.095], "face": "(100)", "cells_in_the_ending": 1, "outer_planes_before_relaxing": "O, P at 1.4 Å, O₃ at 1.7 Å, PO at 2.6 Å", "on_the_relaxed_bare_face": "each element's outermost atom lies at a depth of 0.0 Å for O and 1.3 Å for P", "hse06_gap_eV": 7.61, "r2scan_rvv10_gap_without_spin_orbit_coupling_eV": 6.35, "spin_orbit_coupling_included": false, "bare_ionisation_energy_eV": 10.94, "bare_electron_affinity_eV": 3.33}, "film": {"formula": "Ga2AsP", "space_group": "P-4m2", "lattice_lengths_A": [3.912, 3.912, 5.561], "face": "(100)", "cells_in_the_ending": 1, "outer_planes_before_relaxing": "GaP, GaAs at 2.0 Å", "on_the_relaxed_bare_face": "each element's outermost atom lies at a depth of 0.0 Å for P, 0.5 Å for Ga and 2.0 Å for As", "note": "The lattice lengths are the unstrained crystal's, and the bare levels the strained film's.", "hse06_gap_eV": 1.76, "r2scan_rvv10_gap_without_spin_orbit_coupling_eV": 1.45, "spin_orbit_coupling_included": true, "bare_ionisation_energy_eV": 5.48, "bare_electron_affinity_eV": 3.72}, "fit": "3 cells of Ga₂AsP(100) on 2 of P₂O₅(100), with [011] along [001], in 69.4 Å² and 184 atoms; the film is strained by +4.4% and +1.8% in the plane and −1.3% along its normal", "values": {"valence_offset_eV": 5.81, "conduction_offset_eV": -0.04, "work_of_separation_J_per_m2": 0.2, "shortest_distance_across_A": 2.19, "interface_dipole_eV": 0.35, "alignment": "between types I and II, as the two conduction edges are nearly level"}, "standard_errors": {}, "definitions": {"valence_offset_eV": "The film's valence edge less the substrate's.", "conduction_offset_eV": "The film's conduction edge less the substrate's.", "work_of_separation_J_per_m2": "The energy to part the interface into two relaxed slabs, with the film still strained.", "shortest_distance_across_A": "The shortest distance between an atom of the substrate and one of the film.", "interface_dipole_eV": "How far joining raises the film's levels against the substrate's, from where a common vacuum level puts them."}, "search": ["the learned potential PET-MAD, with D3's dispersion, relaxed 32 placings of 2 pairs of endings, and has a work of separation of 0.36 J/m² for this one", "P₂O₅ ends, before relaxing and in one cell of its face, in O, P at 1.4 Å, O₃ at 1.7 Å, PO at 2.6 Å", "Ga₂AsP ends, before relaxing and in one cell of its face, in GaP, GaAs at 2.0 Å", "Ga₂AsP's indices are on its ordered cell's axes, and its (100) is the (110) face of its parent zincblende"], "other_endings": ["in the same DFT with Ga₂AsP ending in GaAs, GaP at 2.0 Å, which ranks 0.03 J/m² behind: valence offset +5.69 eV, conduction offset −0.16 eV, dipole +0.20 eV and work of separation 0.18 J/m², with a bare ionisation energy of 5.45 eV for Ga₂AsP and Ga–O nearest across (its joined cell's furthest atom, of Ga, moved 0.66 Å)"], "bonding": "shortest distance across 2.19 Å (Ga–O, the film's atom first); contacts within 1.17 times their covalent radii and 0.7 Å of both atoms' shortest: Ga–O 1.4 per nm² at 2.19 Å", "structure": {"cell_A": [[0.0, 7.095, 0.0], [-9.775, 0.0, 0.0], [0.0, 0.0, 56.0]], "symbols": "O P O O O O P P O O O O P O O P O O O O P P O O O O P O O P O O O O P P O O O O P O O P O O O O P P O O O O P O O P O O O O P P O O O O P O O P O O O O P P O O O O P O O P O O O O P P O O O O P O O P O O O O P P O O O O P O Ga As Ga P Ga As Ga P Ga As Ga P Ga As Ga P Ga As Ga P Ga As Ga P Ga As Ga P Ga As Ga P Ga As Ga P Ga As Ga P Ga As Ga P Ga As Ga P Ga As Ga P Ga As Ga P Ga As Ga P Ga As Ga P Ga As Ga P Ga As Ga P", "substrate_atoms": 112, "positions_from_the_learned_potential_A": [[-1.24, 6.56, 6.84], [-1.22, 5.93, 8.14], [-9.77, 4.97, 8.42], [-2.44, 4.96, 8.43], [-1.22, 2.23, 8.54], [-1.22, 6.87, 9.42], [-3.66, 4.91, 9.43], [-1.22, 1.34, 9.68], [-3.67, 3.37, 9.78], [-3.67, 5.88, 10.5], [-4.88, 1.43, 10.67], [-2.45, 1.43, 10.67], [-3.67, 2.37, 10.99], [-1.22, 4.16, 11.34], [-3.67, 2.89, 12.34], [-1.22, 4.65, 12.71], [-0.01, 5.58, 13.05], [-2.44, 5.58, 13.05], [-1.22, 1.13, 13.14], [-1.22, 3.62, 13.88], [-3.67, 5.63, 14.03], [-1.22, 2.08, 14.22], [-3.67, 0.07, 14.37], [-3.67, 4.67, 15.12], [-4.88, 2.03, 15.2], [-2.45, 2.03, 15.2], [-3.67, 1.11, 15.54], [-1.22, 6.48, 15.87], [-3.67, 0.62, 16.91], [-1.22, 5.99, 17.24], [-0.01, 5.06, 17.58], [-2.44, 5.06, 17.58], [-1.22, 2.42, 17.66], [-1.22, 7.03, 18.41], [-3.67, 5.02, 18.56], [-1.22, 1.47, 18.74], [-3.67, 3.48, 18.89], [-3.67, 5.97, 19.64], [-4.88, 1.51, 19.72], [-2.45, 1.51, 19.72], [-3.67, 2.44, 20.06], [-1.26, 4.1, 20.49], [-3.68, 2.93, 21.44], [-1.23, 4.66, 21.82], [-0.01, 5.61, 22.09], [-2.42, 5.64, 22.17], [-1.25, 1.19, 22.36], [-1.21, 3.69, 23.09], [-3.68, 5.73, 23.1], [-1.2, 2.16, 23.43], [-3.66, 0.2, 23.43], [-3.72, 4.86, 24.25], [-4.87, 2.22, 24.23], [-2.42, 2.08, 24.48], [-3.73, 1.23, 24.6], [-3.95, 0.69, 25.94], [-6.12, 6.56, 6.84], [-6.11, 5.93, 8.14], [-4.88, 4.97, 8.42], [-7.32, 4.96, 8.43], [-6.11, 2.23, 8.54], [-6.11, 6.87, 9.42], [-8.55, 4.91, 9.43], [-6.11, 1.34, 9.68], [-8.56, 3.37, 9.78], [-8.56, 5.88, 10.5], [-9.77, 1.43, 10.67], [-7.34, 1.43, 10.67], [-8.55, 2.37, 10.99], [-6.11, 4.16, 11.34], [-8.55, 2.89, 12.34], [-6.11, 4.65, 12.71], [-4.89, 5.58, 13.05], [-7.32, 5.58, 13.05], [-6.11, 1.13, 13.14], [-6.11, 3.62, 13.88], [-8.55, 5.63, 14.03], [-6.11, 2.08, 14.22], [-8.55, 0.07, 14.37], [-8.55, 4.67, 15.12], [-9.77, 2.03, 15.2], [-7.34, 2.03, 15.2], [-8.55, 1.11, 15.54], [-6.11, 6.48, 15.87], [-8.55, 0.62, 16.91], [-6.11, 5.99, 17.24], [-4.89, 5.06, 17.58], [-7.32, 5.06, 17.58], [-6.11, 2.42, 17.66], [-6.11, 7.03, 18.41], [-8.55, 5.02, 18.56], [-6.11, 1.47, 18.74], [-8.55, 3.48, 18.89], [-8.55, 5.97, 19.64], [-9.77, 1.51, 19.72], [-7.34, 1.51, 19.72], [-8.55, 2.44, 20.06], [-6.07, 4.24, 20.34], [-8.54, 2.94, 21.43], [-6.09, 4.76, 21.69], [-4.88, 5.69, 22.09], [-7.31, 5.69, 22.02], [-6.08, 1.19, 22.22], [-6.13, 3.74, 22.89], [-8.52, 5.75, 23.02], [-6.12, 2.22, 23.23], [-8.56, 0.23, 23.24], [-8.48, 4.9, 24.19], [-9.76, 2.04, 24.45], [-7.33, 2.15, 24.24], [-8.47, 1.11, 24.56], [-8.31, 0.37, 25.79], [-0.26, 6.08, 48.45], [-1.2, 3.94, 49.16], [-0.44, 2.8, 47.1], [-1.29, 0.5, 46.98], [-0.49, 6.41, 45.04], [-1.27, 4.02, 45.09], [-0.45, 2.8, 43.14], [-1.3, 0.5, 43.14], [-0.5, 6.43, 41.21], [-1.29, 4.05, 41.21], [-0.45, 2.8, 39.28], [-1.3, 0.5, 39.28], [-0.5, 6.43, 37.35], [-1.29, 4.05, 37.35], [-0.45, 2.8, 35.42], [-1.3, 0.5, 35.42], [-0.5, 6.43, 33.49], [-1.29, 4.05, 33.49], [-0.44, 2.8, 31.55], [-1.28, 0.49, 31.57], [-0.49, 6.44, 29.6], [-1.32, 4.09, 29.63], [-0.24, 2.5, 28.15], [-1.18, 0.41, 27.64], [-3.51, 3.71, 48.45], [-4.46, 1.57, 49.16], [-3.7, 0.44, 47.1], [-4.55, 5.23, 46.98], [-3.75, 4.04, 45.04], [-4.53, 1.66, 45.09], [-3.71, 0.43, 43.14], [-4.55, 5.23, 43.14], [-3.75, 4.07, 41.21], [-4.55, 1.69, 41.21], [-3.71, 0.43, 39.28], [-4.55, 5.23, 39.28], [-3.75, 4.07, 37.35], [-4.55, 1.69, 37.35], [-3.71, 0.43, 35.42], [-4.55, 5.23, 35.42], [-3.75, 4.07, 33.49], [-4.55, 1.69, 33.49], [-3.71, 0.44, 31.52], [-4.54, 5.21, 31.57], [-3.79, 4.04, 29.6], [-4.53, 1.66, 29.56], [-3.53, 0.15, 27.86], [-4.48, 5.07, 27.62], [-6.77, 1.35, 48.45], [-7.72, 6.3, 49.16], [-6.96, 5.17, 47.1], [-7.81, 2.87, 46.98], [-7.0, 1.68, 45.04], [-7.79, 6.39, 45.09], [-6.97, 5.16, 43.14], [-7.81, 2.86, 43.14], [-7.01, 1.7, 41.21], [-7.8, 6.42, 41.21], [-6.97, 5.16, 39.28], [-7.81, 2.86, 39.28], [-7.01, 1.7, 37.35], [-7.8, 6.42, 37.35], [-6.97, 5.16, 35.42], [-7.81, 2.86, 35.42], [-7.01, 1.7, 33.49], [-7.8, 6.42, 33.49], [-6.95, 5.17, 31.55], [-7.79, 2.86, 31.57], [-6.98, 1.73, 29.58], [-7.81, 6.47, 29.64], [-6.75, 4.92, 28.11], [-7.75, 2.85, 27.64]], "relaxed_positions_A": [[-1.24, 6.56, 6.84], [-1.22, 5.93, 8.14], [-9.77, 4.97, 8.42], [-2.44, 4.96, 8.43], [-1.22, 2.23, 8.54], [-1.22, 6.87, 9.42], [-3.66, 4.91, 9.43], [-1.22, 1.34, 9.68], [-3.67, 3.37, 9.78], [-3.67, 5.88, 10.5], [-4.88, 1.43, 10.67], [-2.45, 1.43, 10.67], [-3.67, 2.37, 10.99], [-1.22, 4.16, 11.34], [-3.67, 2.89, 12.34], [-1.22, 4.65, 12.71], [-0.01, 5.58, 13.05], [-2.44, 5.58, 13.05], [-1.22, 1.13, 13.14], [-1.22, 3.62, 13.88], [-3.67, 5.63, 14.03], [-1.22, 2.08, 14.22], [-3.67, 0.07, 14.37], [-3.67, 4.67, 15.12], [-4.88, 2.03, 15.2], [-2.45, 2.03, 15.2], [-3.67, 1.11, 15.54], [-1.22, 6.48, 15.87], [-3.67, 0.62, 16.91], [-1.22, 5.99, 17.24], [-0.01, 5.06, 17.58], [-2.44, 5.06, 17.58], [-1.22, 2.42, 17.66], [-1.22, 7.03, 18.41], [-3.67, 5.02, 18.56], [-1.22, 1.47, 18.74], [-3.67, 3.48, 18.89], [-3.67, 5.97, 19.64], [-4.88, 1.51, 19.72], [-2.45, 1.51, 19.72], [-3.67, 2.45, 20.07], [-1.25, 4.1, 20.5], [-3.68, 2.94, 21.44], [-1.22, 4.65, 21.85], [-0.01, 5.61, 22.1], [-2.42, 5.62, 22.16], [-1.23, 1.2, 22.35], [-1.2, 3.68, 23.1], [-3.68, 5.72, 23.12], [-1.19, 2.14, 23.45], [-3.65, 0.19, 23.42], [-3.71, 4.81, 24.24], [-4.84, 2.22, 24.18], [-2.41, 2.06, 24.48], [-3.73, 1.21, 24.62], [-3.99, 0.67, 25.94], [-6.12, 6.56, 6.84], [-6.11, 5.93, 8.14], [-4.88, 4.97, 8.42], [-7.32, 4.96, 8.43], [-6.11, 2.23, 8.54], [-6.11, 6.87, 9.42], [-8.55, 4.91, 9.43], [-6.11, 1.34, 9.68], [-8.56, 3.37, 9.78], [-8.56, 5.88, 10.5], [-9.77, 1.43, 10.67], [-7.34, 1.43, 10.67], [-8.55, 2.37, 10.99], [-6.11, 4.16, 11.34], [-8.55, 2.89, 12.34], [-6.11, 4.65, 12.71], [-4.89, 5.58, 13.05], [-7.32, 5.58, 13.05], [-6.11, 1.13, 13.14], [-6.11, 3.62, 13.88], [-8.55, 5.63, 14.03], [-6.11, 2.08, 14.22], [-8.55, 0.07, 14.37], [-8.55, 4.67, 15.12], [-9.77, 2.03, 15.2], [-7.34, 2.03, 15.2], [-8.55, 1.11, 15.54], [-6.11, 6.48, 15.87], [-8.55, 0.62, 16.91], [-6.11, 5.99, 17.24], [-4.89, 5.06, 17.58], [-7.32, 5.06, 17.58], [-6.11, 2.42, 17.66], [-6.11, 7.03, 18.41], [-8.55, 5.02, 18.56], [-6.11, 1.47, 18.74], [-8.55, 3.48, 18.89], [-8.55, 5.97, 19.64], [-9.77, 1.51, 19.72], [-7.34, 1.51, 19.72], [-8.55, 2.45, 20.07], [-6.07, 4.26, 20.35], [-8.54, 2.94, 21.44], [-6.1, 4.76, 21.71], [-4.88, 5.69, 22.1], [-7.32, 5.69, 22.02], [-6.09, 1.2, 22.2], [-6.14, 3.73, 22.89], [-8.52, 5.75, 23.04], [-6.11, 2.2, 23.24], [-8.56, 0.22, 23.26], [-8.47, 4.86, 24.18], [-9.74, 2.03, 24.45], [-7.31, 2.13, 24.25], [-8.46, 1.09, 24.6], [-8.3, 0.32, 25.8], [-0.27, 6.06, 48.44], [-1.21, 3.92, 49.16], [-0.45, 2.79, 47.09], [-1.3, 0.49, 46.98], [-0.5, 6.39, 45.04], [-1.28, 4.01, 45.09], [-0.46, 2.78, 43.14], [-1.31, 0.49, 43.14], [-0.51, 6.42, 41.21], [-1.3, 4.04, 41.21], [-0.46, 2.78, 39.28], [-1.31, 0.49, 39.28], [-0.51, 6.42, 37.34], [-1.3, 4.04, 37.35], [-0.46, 2.78, 35.42], [-1.31, 0.49, 35.41], [-0.51, 6.42, 33.48], [-1.3, 4.04, 33.48], [-0.45, 2.78, 31.56], [-1.3, 0.48, 31.56], [-0.5, 6.43, 29.6], [-1.33, 4.08, 29.62], [-0.26, 2.5, 28.16], [-1.22, 0.4, 27.62], [-3.52, 3.7, 48.44], [-4.47, 1.56, 49.16], [-3.71, 0.42, 47.09], [-4.56, 5.22, 46.98], [-3.76, 4.03, 45.04], [-4.54, 1.64, 45.09], [-3.72, 0.42, 43.14], [-4.56, 5.22, 43.14], [-3.76, 4.05, 41.21], [-4.56, 1.67, 41.21], [-3.72, 0.42, 39.28], [-4.56, 5.22, 39.28], [-3.76, 4.05, 37.34], [-4.56, 1.67, 37.35], [-3.72, 0.42, 35.42], [-4.56, 5.22, 35.41], [-3.76, 4.05, 33.48], [-4.56, 1.67, 33.48], [-3.72, 0.42, 31.55], [-4.56, 5.2, 31.56], [-3.8, 4.03, 29.62], [-4.56, 1.67, 29.59], [-3.54, 0.12, 28.01], [-4.5, 5.07, 27.63], [-6.78, 1.33, 48.44], [-7.73, 6.29, 49.16], [-6.97, 5.15, 47.09], [-7.82, 2.85, 46.98], [-7.01, 1.66, 45.04], [-7.8, 6.37, 45.09], [-6.98, 5.15, 43.14], [-7.82, 2.85, 43.14], [-7.02, 1.69, 41.21], [-7.81, 6.4, 41.21], [-6.98, 5.15, 39.28], [-7.82, 2.85, 39.28], [-7.02, 1.69, 37.34], [-7.81, 6.4, 37.35], [-6.98, 5.15, 35.42], [-7.82, 2.85, 35.41], [-7.02, 1.69, 33.48], [-7.81, 6.4, 33.48], [-6.97, 5.16, 31.56], [-7.81, 2.85, 31.56], [-7.02, 1.72, 29.6], [-7.83, 6.46, 29.63], [-6.77, 4.91, 28.14], [-7.76, 2.84, 27.64]], "largest_force_eV_per_A": 0.043}, "run_times": ["structure search with the learned potential PET-MAD and D3 (184 atoms): 736 s on 16 vCPUs (AMD EPYC).", "r²SCAN+rVV10 potentials and edges of a bulk crystal in our DFT code, 2 runs (4 to 28 atoms): 7 s each on 16 vCPUs (AMD EPYC, Intel Xeon).", "HSE06 band edges of a bulk crystal in our DFT code (28 atoms): 6 s on 60 vCPUs (AMD EPYC).", "HSE06 band edges of a bulk crystal in our DFT code (4 atoms): 6 s on 16 vCPUs (AMD EPYC).", "r²SCAN+rVV10 relaxation of a slab in our DFT code, 5 runs (72 to 184 atoms): 56 to 685 s each on 16 vCPUs (Intel Xeon).", "r²SCAN+rVV10 single point of a slab in our DFT code, 5 runs (72 to 184 atoms): 55 to 231 s each on 16 vCPUs (Intel Xeon)."]}